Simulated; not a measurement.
{"series": "Adsorption of the compounds MCl4 on bare NiSi(010), in the setting Pnma, whose b is the shortest axis, beyond DFT", "what_changes": "the central atom M", "about": "These values are gathered from the members' own records, and the series may have further members that aren't given here. A pair of members is compared in the methods that have both. The methods disagree on it if two put it in opposite orders, each by more than any stated margin, and it's otherwise too close to tell if one is within that margin. Signs are counted likewise. A percentage is null where the mean size is within the margin. Agreement between methods doesn't show that they're right.", "quantities": [{"quantity": "adsorption energy, in eV", "methods_and_checks": ["Plane-wave PAW DFT, with one adsorbate in a periodic slab's cell. A learned potential proposed the poses, r²SCAN+rVV10 relaxed the best, and the other functionals took its lowest structure, which they relaxed again on metals and left as it was elsewhere, so another form may be lower in them. Each value is for the lowest structure found in which the adsorbate stays whole, counted from the clean slab and the free adsorbate, and is negative for binding. A member that reacted in every start, or in effect in its lowest structure, is missing. Reactions weren't searched for and no barrier was calculated, so a member with no remark on a lower product may be only metastable too. Members can also differ in their cell, as each one's coverage shows, and unlike surfaces in their slab's thickness and in how fully they're ended. The methods beyond DFT are single points on r²SCAN+rVV10's structures. The RPA takes the whole slab and PBEsol's orbitals, and rSE adds renormalised single excitations. A CCSD(T)-corrected value is RPA+rSE's on the slab, or failing that r²SCAN+rVV10's, plus CCSD(T)'s difference from it on a capped cluster."], "members": [{"member": "SiCl4", "note": "0.9 per nm²; Cl bonded to the surface's Ni at 2.33 Å; counted from a metastable form of the clean slab; the search also met a lower product of a reaction, at -2.17 eV in r²SCAN+rVV10; in r²SCAN+rVV10 its class is unchecked against measurements; its own record has a doubt; in RPA its class is unchecked against measurements", "RPA": -0.86, "r²SCAN+rVV10": -1.4, "rev-vdW-DF2": -1.22}, {"member": "HfCl4", "note": "0.9 per nm²; Hf bonded to the surface's Ni at 2.42 Å; counted from a metastable form of the clean slab; in r²SCAN+rVV10 its class is unchecked against measurements; its own record has a doubt; in RPA its class is unchecked against measurements", "RPA": -1.69, "r²SCAN+rVV10": -2.07, "rev-vdW-DF2": -1.69, "vdW-DF2": -0.49}], "agreement": {"margin": 0.05, "all methods": {"on_each_member's_sign": {"agree": 2, "disagree": 0}, "on_each_pair's_order": {"agree": 1, "disagree": 0}}, "r²SCAN+rVV10 against RPA": {"on_each_member's_sign": {"agree": 2, "disagree": 0}, "on_each_pair's_order": {"agree": 1, "disagree": 0}, "mean_difference": -0.46, "mean_absolute_difference_as_percent_of_the_mean_size": 36.1, "mean_absolute_difference_in_changes_between_members_as_percent_of_their_mean_size": 19.3}, "rev-vdW-DF2 against RPA": {"on_each_member's_sign": {"agree": 2, "disagree": 0}, "on_each_pair's_order": {"agree": 1, "disagree": 0}, "mean_difference": -0.18, "mean_absolute_difference_as_percent_of_the_mean_size": 14.1, "mean_absolute_difference_in_changes_between_members_as_percent_of_their_mean_size": 43.4}}}]}